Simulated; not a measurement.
{"reaction": "SiCl(CH3)3 + HI → SiI(CH3)3 + HCl", "what": "Protolysis in the gas: the I of HI takes the place of Cl on Si, and that leaves with its H.", "about": "One reaction of two uncharged molecules in the gas. The first is a precursor for atomic layer or chemical vapour deposition, a fragment of one or the product of its earlier exchanges, and the other a co-reactant, etchant, by-product or radical that it may meet. Such reactions run where doses overlap, and are only analogues of those on a surface. The reaction was listed by rule, so the same pair may react faster in another way, and its molecules may never have been made. Each is taken as a monomer, though some, such as BH3 and many of Al's, dimerise. Formulas show which atoms are joined, and no multiple bonds.", "method": {"program": "PySCF 2.15.1, in Gaussian basis sets with density fitting. Elements beyond Kr have scalar-relativistic core potentials, and lighter ones no relativity.", "search": "The learned potential OrbMol-v2 searched each molecule's shapes, conformers and spins. It sought the path from random guesses with the bonds half made, and by drawing the free molecules together, and followed each saddle down on both sides. Isomers of one complex are taken to interconvert freely.", "structures": "The lowest few forms of each molecule and the lowest path's saddles were relaxed in ωB97X-D3(BJ), in def2-TZVP with def2-SVP on C and H. So were that path's intermediates, and the reactants' complex and the deepest one where the potential binds them by over 34 kJ/mol, in one whole spin. That functional also gave the harmonic vibrations (by finite differences), the dipoles, the Mayer bond orders and the Hirshfeld charges, whose free atoms are spherical, spin-restricted Hartree–Fock ones.", "energies": "Single points on those structures in def2-TZVPD, with no counterpoise correction. ωB97M-V is the main method, and each molecule has the spin that is lowest in it. Open shells are unrestricted, and so is a singlet saddle, pair's complex or molecule with a partly filled d shell, where ωB97X-D3(BJ) finds that lower. Those states were tested for stability only in that functional, from which the others start. The d⁰ molecules of Cr, Ru and Os were tested too, unless a doubt says otherwise, but are taken as open shells only where all four functionals prefer that by 8 kJ/mol or more, since exact exchange favours it. Other singlet molecules are restricted and untested. r²SCAN has no exact exchange, and usually puts barriers too low. Spin–orbit coupling is left out, but for the levels of free O, OH and halogen atoms, which are from separate first-order PBE0 runs in our DFT code.", "CCSD(T)": "On restricted Hartree–Fock orbitals with a frozen core, in def2-TZVPP, plus MP2's change on going to def2-QZVPP. It isn't extrapolated to a complete basis. Transition metals' outer s and p shells, and the d shells of Ga to Br and In to I, are correlated in these valence bases with no counterpoise correction, which overbinds their saddles and complexes (by up to 26 kJ/mol, or 39%, in a few tests in MP2).", "thermal_terms": "Ideal gases at 1 bar, of rigid rotors with unscaled harmonic vibrations, each in one conformer. The entropy of modes under about 100 cm⁻¹ is damped by Grimme's formula. All the methods share these terms.", "rates": "Transition-state theory from the free reactants over each saddle, with Eckart's tunnelling. That is in series with their meeting, as hard spheres 5 Å across, and with the products' parting, by detailed balance with such a meeting (or for a single product, with its falling apart at kT/h). They're forward rates, in the limit of high pressure, with any complex in a steady state. An error of 10 kJ/mol changes one eightfold at 300 °C. The shared entropies' error can be tenfold too, and isn't in the spread."}, "known_errors": ["Against measurements on small molecules, ωB97M-V missed three of our five marks. Its reaction enthalpies are off by 7 kJ/mol on average (8%) in 27 cases with no transition metal, which passed, and by 20 (24%) in 14 with one, which missed. Its 16 rates of abstraction are off threefold on average, which passed. Its 12 other rates are off twentyfold, and their changes between like cases by 106%, which missed. The worst are its only two of transition metals: Ti(NMe2)4 with NH3 is ten million times too slow, for no known reason, and Fe(CO)4 with H2, which changes spin, 20,000 times too fast. Its 20 activation energies are off by 7 kJ/mol (42%), which missed. In that order CCSD(T), which lacks that Ti case, is off by 6%, 16%, elevenfold, eightfold and 21%. Four more cases have no calculated rate. Nearly all the rates are of silanes and germanes, and none is of Mo, W, Ru, Rh or Ir, nor of an exchange between centres, a silylation, an addition to an oxo or a transfer of O.", "In 47 random cases with a rate, most of them small, a separate search from other random starts gave one over ten times higher in 1 (2%), by 300,000 times, and over ten times lower in 2.", "DFT refines only the potential's lowest saddle for a stage, unless that fails. "], "molecules": {"SiCl(CH3)3": {"spin": "singlet", "reacting_bonds": ["Si–Cl 2.08 Å, order 1.09"], "charges_e": ["Si +0.39"], "dipole_D": 2.32, "symmetry_number": 3}, "HI": {"spin": "singlet", "reacting_bonds": ["H–I 1.61 Å, order 0.99"], "dipole_D": 0.51, "symmetry_number": 1}, "SiI(CH3)3": {"spin": "singlet", "reacting_bonds": ["Si–I 2.45 Å, order 1.06"], "charges_e": ["Si +0.35"], "dipole_D": 2.63, "symmetry_number": 3}, "HCl": {"spin": "singlet", "reacting_bonds": ["H–Cl 1.28 Å, order 0.99"], "dipole_D": 1.26, "symmetry_number": 1}}, "reaction_enthalpy_at_298_K_kJ_mol": {"ωB97M-V": 17.7, "PW6B95-D3(BJ)": 15.5, "PBE0-D3(BJ)": 12.0, "r²SCAN-D4": 17.5, "CCSD(T)": 12.6, "range": "5.7 kJ/mol, 38% of their mean size", "signs": "agree"}, "of_which_zero_point_kJ_mol": 2.3, "reaction_entropy_at_298_K_J_mol_K": -1.3, "ωB97M-V_reaction_free_energy_at_1_bar_kJ_mol": {"100 °C": 18.2, "200 °C": 18.3, "300 °C": 18.4, "400 °C": 18.6}, "paths": [{"whole_spin": "singlet", "tries": 128, "path": "The lowest found. A lower one may exist.", "stages": [{"imaginary_mode_cm-1": "266i", "enthalpy_over_the_free_reactants_at_298_K_kJ_mol": {"ωB97M-V": 154.2, "PW6B95-D3(BJ)": 146.4, "PBE0-D3(BJ)": 136.3, "r²SCAN-D4": 137.9, "CCSD(T)": 158.3, "range": "22.0 kJ/mol, 15% of their mean size", "signs": "agree"}, "of_which_zero_point_kJ_mol": 3.4, "entropy_at_298_K_J_mol_K": -137.8, "parting": ["Si–Cl 2.58 Å, order 0.45", "H–I 2.09 Å, order 0.28"], "forming": ["Si–I 2.93 Å, order 0.54", "H–Cl 1.38 Å, order 0.70"], "charge_on_the_first_reactants_atoms_e": 0.18, "structure_Å": "C 0.00 0.00 0.00; H 0.99 0.41 0.25; H -0.67 0.85 -0.21; H 0.11 -0.61 -0.91; Si -0.56 -1.01 1.48; C 0.63 -2.43 1.59; H 1.62 -2.11 1.23; H 0.70 -2.81 2.62; H 0.28 -3.26 0.96; C -0.78 0.22 2.86; H -0.05 1.04 2.73; H -0.66 -0.26 3.84; H -1.79 0.65 2.82; Cl -2.62 -1.38 -0.04; I -2.42 -2.71 2.98; H -3.02 -2.12 1.06"}]}], "rates": {"°C": [100, 200, 300, 400], "log10_rate_constant_cm3_per_molecule_and_s": {"ωB97M-V": [-35.2, -30.5, -27.4, -25.2], "PW6B95-D3(BJ)": [-34.1, -29.6, -26.7, -24.6], "PBE0-D3(BJ)": [-32.7, -28.5, -25.8, -23.8], "r²SCAN-D4": [-32.9, -28.7, -25.9, -23.9], "CCSD(T)": [-35.8, -31.0, -27.8, -25.5], "range": [3.1, 2.5, 2.0, 1.7]}, "ωB97M-V_log10_chance_per_collision": [-25.7, -21.0, -18.0, -15.8], "ωB97M-V_limited_at_300_°C_by": "a saddle", "ωB97M-V_tunnelling_factor_at_the_highest_saddle": [1.0, 1.0, 1.0, 1.0]}, "run_times": ["search over shapes, conformers and spins, with the learned potential OrbMol-v2, 4 runs (2 to 14 atoms): 7 to 29 s each on 4 vCPUs (AMD EPYC, Intel Xeon).", "ωB97X-D3(BJ) relaxations and vibrations, and single points in four functionals, in PySCF, 2 runs (14 atoms): 279 to 281 s each on 8 vCPUs (AMD EPYC, Intel Xeon).", "ωB97X-D3(BJ) relaxations and vibrations, and single points in four functionals, in PySCF, 2 runs (2 atoms): 8 to 11 s each on 4 vCPUs (AMD EPYC).", "search for a reaction's path, with the learned potential OrbMol-v2, 2 runs (16 atoms): 223 to 396 s each on 16 vCPUs (AMD EPYC, Intel Xeon).", "ωB97X-D3(BJ) saddle search and vibrations, and single points in four functionals, in PySCF (16 atoms): 728 s on 8 vCPUs (Intel Xeon).", "CCSD(T) in a triple-zeta basis, and MP2 in that and a quadruple-zeta one, in PySCF, 3 runs (14 to 16 atoms): 504 to 2,572 s each on 16 vCPUs (AMD EPYC, Intel Xeon).", "CCSD(T) in a triple-zeta basis, and MP2 in that and a quadruple-zeta one, in PySCF, 2 runs (2 atoms): 4 to 5 s each on 4 vCPUs (AMD EPYC)."]}